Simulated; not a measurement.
{"material": "Pmc2₁ AlGaN₂(100) [wurtzite (11-20)] on I4₁/a CaWO₄(001)", "family": "junctions of semiconductors and insulators", "design": {"substrate": "CaWO4", "film": "AlGaN2", "fit": 1}, "method": "One abrupt interface between two stoichiometric slabs in vacuum, at 0 K, with the film strained to the substrate. Indices are on the axes of each space group's standard setting. Each crystal was relaxed beforehand in r²SCAN+rVV10 in VASP. The learned potential PET-MAD ranked its faces and endings, and with D3 chose the arrangement, and but for magnetic metals and some other magnets set the film's thinning and inner displacements and each slab's far face, which DFT holds as they are. r²SCAN+rVV10 in our DFT code (PAW, 480 eV, dipole correction) relaxed up to 6 Å on each side of the interface, and the same atoms of each slab alone, for up to three pairs of endings. The values are those of the pair with the highest work of separation less the cost of its two cuts, which is the potential's less what the bare slabs gain in DFT. Band edges are those of the unstrained bulk crystals in HSE06, plus any spin–orbit shift from r²SCAN in VASP, lined up by the atoms' potentials in each slab's middle, and followed to the interface along any field there.", "check_against_measurements": {"summary": "The valence offsets were compared with published measurements on 103 pairs, whatever face was measured, and the conduction offsets on 40, many of them derived from measured gaps. They were 0.91 and 0.93 eV off (root mean square). Half of the valence offsets were within 0.38 eV, but 19 missed by over 1 eV, and the worst by 3.9 eV. Sorted afterwards, those with a face that is said to be made neutral by a partly filled plane, or with a warning of a field, did no better than predicting no change, and those with a gap of over 6 eV were about 1.2 eV off. The work and the dipole are unchecked. About a fifth of the library was added after this comparison: most of its magnets, ordered alloys and semimetals, every crystal of over 24 atoms, and those with Pr, Nd or a noble gas.", "properties": {"valence offset": {"bar": "missed, with a mean error in a change of 0.92 eV, against a bar of 0.35 and 1.76 for predicting no change", "least_change_taken_as_resolved": "0.95 eV"}, "conduction offset": {"bar": "missed, with a mean error in a change of 0.70 eV, against a bar of 0.35 and 1.42 for predicting no change", "least_change_taken_as_resolved": "0.95 eV"}}}, "known_limit": "Our DFT code often warns that a k-mesh, which is shifted off Γ, lacks the crystal's symmetry. For 107 bulk crystals with that warning, the HSE06 gaps were within 0.1 eV of VASP's. Its effect on the slabs is untested.", "warnings": ["Under this face, AlGaN₂'s ordered cell has planes with unlike shares of Ga and Al, where a random alloy's are alike. So its bare levels and the values belong to this ordering and ending, and needn't be the alloy's.", "AlGaN₂ is a small ordered cell, which stands for a crystal whose mixed atoms are usually disordered. Its gap and band edges may differ from a random one's by a few tenths of an eV.", "Nothing tests how far the two crystals would react in time, or whether this interface could be grown. Other faces, endings or oxygen contents can give very different values."], "substrate": {"formula": "CaWO4", "space_group": "I4_1/a", "lattice_lengths_A": [5.222, 5.222, 11.258], "face": "(001)", "cells_in_the_ending": 1, "outer_planes_before_relaxing": "O₂, CaW at 1.0 Å, O₂ at 2.0 Å, O₂ at 2.8 Å", "on_the_relaxed_bare_face": "each element's outermost atom lies at a depth of 0.0 Å for O, 1.0 Å for W and 1.0 Å for Ca", "hse06_gap_eV": 5.58, "r2scan_rvv10_gap_without_spin_orbit_coupling_eV": 4.54, "spin_orbit_coupling_included": true, "bare_ionisation_energy_eV": 8.59, "bare_electron_affinity_eV": 3.01}, "film": {"formula": "AlGaN2", "space_group": "Pmc2_1", "lattice_lengths_A": [3.141, 5.435, 5.088], "face": "(100)", "cells_in_the_ending": 1, "outer_planes_before_relaxing": "Al₂N₂, Ga₂N₂ at 1.6 Å", "on_the_relaxed_bare_face": "each element's outermost atom lies at a depth of 0.0 Å for N, 0.2 Å for Al and 1.6 Å for Ga", "note": "The lattice lengths are the unstrained crystal's, and the bare levels the strained film's.", "hse06_gap_eV": 4.39, "r2scan_rvv10_gap_without_spin_orbit_coupling_eV": 3.55, "spin_orbit_coupling_included": true, "bare_ionisation_energy_eV": 6.69, "bare_electron_affinity_eV": 2.3}, "fit": "1 cell of AlGaN₂(100) on 1 of CaWO₄(001), with [001] along [100], in 27.3 Å² and 90 atoms; the film is strained by +2.6% and −3.9% in the plane and +0.9% along its normal", "values": {"valence_offset_eV": 1.74, "conduction_offset_eV": 0.54, "work_of_separation_J_per_m2": 2.38, "shortest_distance_across_A": 1.82, "interface_dipole_eV": -0.16, "alignment": "staggered (type II), with the lower conduction edge in CaWO₄ and the higher valence edge in AlGaN₂"}, "standard_errors": {}, "definitions": {"valence_offset_eV": "The film's valence edge less the substrate's.", "conduction_offset_eV": "The film's conduction edge less the substrate's.", "work_of_separation_J_per_m2": "The energy to part the interface into two relaxed slabs, with the film still strained.", "shortest_distance_across_A": "The shortest distance between an atom of the substrate and one of the film.", "interface_dipole_eV": "How far joining raises the film's levels against the substrate's, from where a common vacuum level puts them."}, "search": ["the learned potential PET-MAD, with D3's dispersion, relaxed 32 placings of 2 pairs of endings, and has a work of separation of 2.40 J/m² for this one", "CaWO₄ ends, before relaxing and in one cell of its face, in O₂, CaW at 1.0 Å, O₂ at 2.0 Å, O₂ at 2.8 Å", "AlGaN₂ ends, before relaxing and in one cell of its face, in Al₂N₂, Ga₂N₂ at 1.6 Å", "AlGaN₂'s indices are on its ordered cell's axes, and its (100) is the (11-20) face of its parent wurtzite"], "other_endings": ["in the same DFT with AlGaN₂ ending in Ga₂N₂, Al₂N₂ at 1.6 Å, which ranks 0.59 J/m² behind: valence offset +1.56 eV, conduction offset +0.37 eV, dipole −0.08 eV and work of separation 1.79 J/m², with a bare ionisation energy of 6.95 eV for AlGaN₂ and Ga–O nearest across (its joined cell's furthest atom, of O, moved 0.86 Å)"], "bonding": "shortest distance across 1.82 Å (Al–O, the film's atom first); contacts within 1.17 times their covalent radii and 0.7 Å of both atoms' shortest: Al–O 7.3 per nm² at 1.82–1.83 Å, N–W 3.7 per nm² at 2.25 Å, N–Ca 3.7 per nm² at 2.46 Å", "structure": {"cell_A": [[5.222, 0.0, 0.0], [0.0, 5.222, 0.0], [0.0, 0.0, 51.2]], "symbols": "O O Ca W O O O O Ca W O O O O Ca W O O O O Ca W O O O O Ca W O O O O Ca W O O O O Ca W O O Ga Ga N N Al Al N N Ga Ga N N Al Al N N Ga Ga N N Al Al N N Ga Ga N N Al Al N N Ga Ga N N Al Al N N Ga Ga N N Al Al N N", "substrate_atoms": 42, "positions_from_the_learned_potential_A": [[0.89, 4.07, 6.85], [4.33, 1.17, 6.85], [2.61, 2.61, 7.86], [5.22, 0.0, 7.83], [3.93, 4.31, 8.73], [1.29, 0.91, 8.73], [1.25, 3.47, 9.65], [3.97, 1.75, 9.65], [2.61, 0.0, 10.59], [5.22, 2.61, 10.6], [4.4, 3.86, 11.57], [0.82, 1.36, 11.57], [3.43, 1.35, 12.46], [1.79, 3.87, 12.46], [0.0, 0.0, 13.44], [2.61, 2.61, 13.44], [1.35, 1.79, 14.42], [3.87, 3.43, 14.42], [3.87, 0.82, 15.27], [1.35, 4.4, 15.27], [0.0, 2.61, 16.25], [2.61, 0.0, 16.25], [1.79, 1.26, 17.23], [3.43, 3.96, 17.23], [0.82, 3.96, 18.09], [4.4, 1.26, 18.09], [2.61, 2.61, 19.07], [0.0, 0.0, 19.07], [3.96, 4.4, 20.04], [1.26, 0.82, 20.04], [1.3, 3.41, 20.97], [3.94, 1.8, 20.91], [2.61, 0.01, 21.9], [5.21, 2.61, 21.88], [4.46, 3.93, 22.83], [0.78, 1.36, 22.86], [3.38, 1.38, 23.72], [1.89, 3.75, 24.05], [5.19, 0.07, 24.62], [2.7, 2.49, 24.99], [1.82, 1.02, 25.73], [4.38, 2.94, 25.56], [0.07, 1.03, 44.18], [2.68, 2.47, 44.18], [1.88, 0.81, 44.35], [4.49, 2.68, 44.35], [2.53, 5.21, 42.82], [5.14, 3.51, 42.82], [4.44, 0.0, 42.8], [1.83, 3.49, 42.8], [5.16, 0.86, 41.19], [2.55, 2.63, 41.19], [1.91, 0.81, 41.21], [4.53, 2.69, 41.21], [2.54, 0.01, 39.62], [5.15, 3.49, 39.62], [4.45, 5.22, 39.62], [1.84, 3.5, 39.62], [5.15, 0.86, 38.04], [2.55, 2.64, 38.04], [1.91, 0.82, 38.04], [4.53, 2.68, 38.04], [2.54, 0.01, 36.46], [5.15, 3.49, 36.46], [4.44, 5.22, 36.46], [1.85, 3.5, 36.46], [5.15, 0.86, 34.87], [2.55, 2.64, 34.87], [1.91, 0.82, 34.87], [4.53, 2.68, 34.87], [2.54, 0.01, 33.29], [5.15, 3.49, 33.29], [4.44, 5.22, 33.29], [1.85, 3.5, 33.29], [5.16, 0.86, 31.7], [2.55, 2.64, 31.7], [1.91, 0.82, 31.72], [4.52, 2.68, 31.72], [2.55, 0.01, 30.14], [5.15, 3.49, 30.14], [4.45, 0.0, 30.13], [1.84, 3.5, 30.11], [5.14, 0.86, 28.51], [2.54, 2.63, 28.51], [1.9, 0.82, 28.58], [4.52, 2.67, 28.57], [2.57, 5.21, 27.04], [5.18, 3.55, 27.08], [4.42, 0.0, 26.96], [1.85, 3.48, 26.86]], "relaxed_positions_A": [[0.89, 4.07, 6.85], [4.33, 1.17, 6.85], [2.61, 2.61, 7.86], [5.22, 0.0, 7.83], [3.93, 4.31, 8.73], [1.29, 0.91, 8.73], [1.25, 3.47, 9.65], [3.97, 1.75, 9.65], [2.61, 0.0, 10.59], [5.22, 2.61, 10.6], [4.4, 3.86, 11.57], [0.82, 1.36, 11.57], [3.43, 1.35, 12.46], [1.79, 3.87, 12.46], [0.0, 0.0, 13.44], [2.61, 2.61, 13.44], [1.35, 1.79, 14.42], [3.87, 3.43, 14.42], [3.87, 0.82, 15.27], [1.35, 4.4, 15.27], [0.0, 2.61, 16.25], [2.61, 0.0, 16.25], [1.79, 1.26, 17.23], [3.43, 3.96, 17.23], [0.82, 3.96, 18.09], [4.4, 1.26, 18.09], [2.61, 2.61, 19.07], [0.0, 0.0, 19.07], [3.96, 4.4, 20.04], [1.26, 0.82, 20.04], [1.29, 3.42, 20.94], [3.95, 1.79, 20.88], [2.62, 0.01, 21.91], [5.2, 2.61, 21.86], [4.46, 3.93, 22.8], [0.79, 1.36, 22.85], [3.4, 1.4, 23.69], [1.88, 3.76, 24.01], [5.2, 0.07, 24.59], [2.7, 2.5, 24.96], [1.83, 1.02, 25.69], [4.38, 2.96, 25.53], [0.07, 1.03, 44.16], [2.68, 2.47, 44.16], [1.89, 0.81, 44.34], [4.5, 2.69, 44.34], [2.54, 5.21, 42.81], [5.15, 3.51, 42.8], [4.45, 0.0, 42.78], [1.84, 3.5, 42.78], [5.17, 0.87, 41.17], [2.56, 2.63, 41.17], [1.92, 0.81, 41.2], [4.53, 2.69, 41.2], [2.55, 0.01, 39.61], [5.16, 3.49, 39.61], [4.45, 5.22, 39.61], [1.85, 3.5, 39.61], [5.16, 0.86, 38.03], [2.56, 2.64, 38.03], [1.91, 0.82, 38.03], [4.54, 2.68, 38.03], [2.55, 0.01, 36.44], [5.16, 3.49, 36.44], [4.45, 5.22, 36.44], [1.85, 3.51, 36.44], [5.16, 0.86, 34.86], [2.56, 2.64, 34.86], [1.91, 0.82, 34.86], [4.54, 2.68, 34.86], [2.55, 0.01, 33.28], [5.16, 3.49, 33.27], [4.45, 5.22, 33.27], [1.85, 3.51, 33.28], [5.17, 0.86, 31.69], [2.56, 2.64, 31.69], [1.92, 0.82, 31.7], [4.53, 2.68, 31.7], [2.55, 0.01, 30.12], [5.16, 3.5, 30.12], [4.46, 0.0, 30.11], [1.85, 3.5, 30.09], [5.15, 0.86, 28.49], [2.55, 2.64, 28.49], [1.91, 0.82, 28.55], [4.53, 2.68, 28.55], [2.58, 5.22, 27.01], [5.18, 3.55, 27.05], [4.43, 0.01, 26.93], [1.87, 3.48, 26.81]], "largest_force_eV_per_A": 0.078}, "run_times": ["structure search with the learned potential PET-MAD and D3 (90 atoms): 231 s on 16 vCPUs (Intel Xeon).", "r²SCAN+rVV10 potentials and edges of a bulk crystal in our DFT code, 2 runs (8 to 12 atoms): 5 to 8 s each on 16 vCPUs (AMD EPYC, Intel Xeon).", "HSE06 band edges of a bulk crystal in our DFT code, 2 runs (8 to 12 atoms): 7 to 14 s each on 16 vCPUs (AMD EPYC).", "r²SCAN+rVV10 relaxation of a slab in our DFT code, 5 runs (42 to 90 atoms): 64 to 500 s each on 16 vCPUs (AMD EPYC, Intel Xeon).", "r²SCAN+rVV10 single point of a slab in our DFT code, 5 runs (42 to 90 atoms): 21 to 102 s each on 16 vCPUs (AMD EPYC, Intel Xeon)."]}